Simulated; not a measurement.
{"formula": "CsLi3At4", "space_group": "Pm", "property": "relaxed structure and formation energy", "method": {"name": "r²SCAN+rVV10", "program": "our DFT code", "known_error": "On compounds with a large volume per atom in our tests, it missed measured formation enthalpies by 0.06 eV per atom and volumes by 1.7% on average."}, "notes": ["A learned potential took the relaxation's first steps, and DFT finished it. No distortion of lower symmetry was looked for, except any that an order of spins or orbitals brings, so the crystal may be unstable against one.", "The values with spin–orbit coupling rest on a further run, with no atom moved. All the others leave it out. In our tests on six compounds, our DFT code and VASP differed by 0.01 eV per atom on average in the coupling's effect on the formation energy.", "The hull is built from a list of measured and predicted phases of these elements, in the same method. Most of those were relaxed by a learned potential and then loosely by DFT, which in a few left the potential's cell as it was.", "A label such as Cs1 counts that element's sites, in the structure's order.", "The formation energy is relative to bcc Cs, bcc Li and solid At₂ (a calculated form, as the solid has never been made).", "Nearly all the compounds of At from which the hull is built are copies of like elements' compounds, so a missing competing phase is likelier than usual.", "Spin–orbit coupling, left out unless a result names it, is strong in At. In our r²SCAN tests it raised four astatides' formation energies by 0.2 eV per At atom, lowered KAtF₄'s by as much, and narrowed the astatides' gaps by up to 0.9 eV.", "Astatine has no stable isotope, so this crystal is radioactive.", "The gap in r²SCAN+rVV10 is typically 20 to 30% too narrow, by our tests.", "With spin–orbit coupling a gap in r²SCAN+rVV10 is usually too narrow, so it needn't be nearer the real one than the gap without."], "values": {"formation_energy_eV_per_atom": -1.251, "energy_above_hull_meV_per_atom": 12, "band_gap_eV": 3.47, "gap_is_direct": true, "least_direct_gap_eV": 3.47, "density_g_per_cm3": 5.27, "volume_Å3_per_atom": 39.13, "magnetic_order": "none", "formation_energy_with_spin_orbit_eV_per_atom": -1.134, "band_gap_with_spin_orbit_eV": 2.68, "least_direct_gap_with_spin_orbit_eV": 2.68, "dimensions_of_bonding": 3, "is_polar": true, "nearest_neighbours_Å": {"Li–At": 2.81, "Cs–At": 3.91}, "neighbours": {"Cs1": "8 At at 3.95 to 4.41 Å and 2 Li at 4.43 and 4.54 Å [CsAt₈ cube; 2 more At at 5.03 to 5.11 Å]", "Cs2": "8 At at 3.91 to 4.12 Å [CsAt₈ cube]", "Li1, Li2, Li4 and Li6": "4 At at 2.81 to 2.87 Å [LiAt₄ tetrahedron, angles 103 to 114°]", "Li3 and Li5": "4 At at 2.85 to 2.93 Å [LiAt₄ tetrahedron, angles 100 to 121°]", "At1, At2 and At3": "4 Li at 2.81 to 2.87 Å", "At4": "2 Li at 2.87 Å (111° apart) and 4 Cs (2 at 3.99 and 2 at 4.12 Å)", "At5": "2 Li at 2.81 and 2.85 Å (103° apart) and 4 Cs (2 at 3.91 and 2 at 4.41 Å)", "At6 and At8": "3 Li at 2.84 to 2.86 Å and 2 Cs at 3.94 to 3.95 Å", "At7": "2 Li at 2.86 and 2.93 Å (152° apart) and 4 Cs (2 at 4.05 and 2 at 4.06 Å)"}, "lowest_mixture_of_other_formulas": [{"formula": "LiAt", "space_group": "P6_3/mmc", "share_of_atoms": 0.75, "formation_energy_eV_per_atom": -1.147, "structure_is_by_analogy": true}, {"formula": "CsAt", "space_group": "Pm-3m", "share_of_atoms": 0.25, "formation_energy_eV_per_atom": -1.614, "structure_is_by_analogy": true}], "energy_above_that_mixture_meV_per_atom": 12}, "structure": {"cell": {"a": 11.142, "b": 4.747, "c": 11.85, "beta": 92.56}, "sites": [["Cs", "1a", 0, 0, 0], ["Cs", "1a", 0.4398, 0, 0.1504], ["Li", "1a", 0.1112, 0, 0.3638], ["Li", "1a", 0.4895, 0, 0.5337], ["Li", "1a", 0.8475, 0, 0.6384], ["Li", "1b", 0.2004, 0.5, 0.6946], ["Li", "1b", 0.5638, 0.5, 0.8622], ["Li", "1b", 0.754, 0.5, 0.309], ["At", "1a", 0.2421, 0, 0.572], ["At", "1a", 0.6198, 0, 0.7423], ["At", "1a", 0.8616, 0, 0.3981], ["At", "1b", 0.1551, 0.5, 0.2352], ["At", "1b", 0.3155, 0.5, 0.9103], ["At", "1b", 0.5262, 0.5, 0.4071], ["At", "1b", 0.7182, 0.5, 0.0684], ["At", "1b", 0.9513, 0.5, 0.7352]], "relaxed_in": "r²SCAN+rVV10", "before_relaxation": {"source": "a guess, made by putting other elements into another crystal's structure, with its cell estimated from like compounds, by learned potentials and a fit to DFT's volumes", "space_group": "Pm", "cell": {"a": 11.32, "b": 4.793, "c": 11.901, "beta": 92.84}, "sites": [["Cs", "1a", 0, 0, 0], ["Cs", "1a", 0.4482, 0, 0.1624], ["Li", "1a", 0.113, 0, 0.3639], ["Li", "1a", 0.4914, 0, 0.5513], ["Li", "1a", 0.8269, 0, 0.6331], ["Li", "1b", 0.1895, 0.5, 0.6957], ["Li", "1b", 0.5456, 0.5, 0.8728], ["Li", "1b", 0.7519, 0.5, 0.3046], ["At", "1a", 0.244, 0, 0.5757], ["At", "1a", 0.6176, 0, 0.7628], ["At", "1a", 0.8621, 0, 0.3883], ["At", "1b", 0.167, 0.5, 0.2462], ["At", "1b", 0.2999, 0.5, 0.9143], ["At", "1b", 0.5442, 0.5, 0.4323], ["At", "1b", 0.7143, 0.5, 0.0667], ["At", "1b", 0.9405, 0.5, 0.7176]]}}, "notes_on_the_results": {"notes": ["Another structure of this formula, one built by analogy in space group Cmcm, lies 7 meV per atom above the crystal.", "No moments survive from a start with parallel spins.", "The band gap is direct, at Γ."]}, "run_times": {"relaxation_and_ground_state": ["The learned potential PET-MAD, first guess at the structure, which DFT may not use (16 atoms): 9 s on 4 vCPUs (AMD EPYC).", "Our DFT code, r²SCAN+rVV10 single point (16 atoms, 16 k-points, spin-polarised): 71 s on 16 vCPUs (Intel Xeon).", "Our DFT code, r²SCAN+rVV10 single point (16 atoms, 12 k-points): 80 s on 4 vCPUs (Intel Xeon).", "Our DFT code, r²SCAN+rVV10 relaxation, unconverged (16 atoms, 16 k-points, 30 steps): 9.7 min on 16 vCPUs (Intel Xeon).", "Our DFT code, r²SCAN+rVV10 relaxation, 2 runs (16 atoms, 2 steps): 45 s (16 k-points) and 2.5 min (72 k-points) on 16 vCPUs (Intel Xeon).", "Our DFT code, r²SCAN+rVV10 single point with band energies, 2 runs (16 atoms, 16 k-points): 33 s (bands at 10 k-points) and 50 s (bands at 58 k-points) on 16 vCPUs.", "Our DFT code, r²SCAN+rVV10 single point with band energies (16 atoms, 16 k-points, bands at 5 k-points): 97 s on 4 vCPUs (Intel Xeon).", "Our DFT code, r²SCAN+rVV10+SOC single point with band energies, 2 runs (16 atoms, 12 k-points): 3.7 min (bands at 10 k-points) and 40 min (with a search for the band edges over many further k-points) on 16 vCPUs (Intel Xeon).", "Together these used 16 vCPU-hours."]}}